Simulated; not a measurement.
{"formula": "BiIr4S8", "space_group": "C2/m", "property": "plasma frequency and Fermi velocity", "method": {"name": "r²SCAN", "program": "The DFT code and BoltzTraP2 26.3.1", "known_error": "In our tests on 28 metals, its plasma frequencies missed the measured ones by 13% in the median and were mostly too high, most of all in the magnets Fe and FeSn, at 1.7 and 2.6 times the measured."}, "notes": ["BoltzTraP2 interpolated the bands from 644 irreducible k-points. The sums over the Fermi surface are at 300 K, without spin–orbit coupling. The plasma frequency is Drude's, unscreened. All electrons are taken to have one mean free path λ, which isn't calculated. Correlations that make electrons heavier are left out."], "caution": "Some of these results are doubtful; see the notes after them.", "structure": {"cell": {"a": 15.509, "b": 3.562, "c": 10.868, "beta": 127.84}, "sites": [["Bi", "2a", 0, 0, 0], ["Ir", "4i", 0.1593, 0, 0.8189], ["Ir", "4i", 0.3684, 0, 0.5364], ["S", "4i", 0.1006, 0, 0.569], ["S", "4i", 0.1691, 0, 0.3517], ["S", "4i", 0.2124, 0, 0.078], ["S", "4i", 0.4573, 0, 0.232]], "relaxed_in": "r²SCAN", "starting_structure": "a guess, made by putting other elements into another crystal's structure, and relaxing or resizing it with learned potentials"}, "values": {"plasma_frequency_eV": 1.74, "rms_fermi_velocity_1e5_m_per_s": 7.68, "resistivity_times_mean_free_path_1e-16_ohm_m2": 126, "lowest_plasma_frequency_eV": 0.16, "highest_plasma_frequency_eV": 2.94, "resistivity_times_mean_free_path_along_best_axis_1e-16_ohm_m2": 44.0, "resistivity_times_mean_free_path_along_worst_axis_1e-16_ohm_m2": null}, "ground_state": {"method": "r²SCAN", "program": "dft", "energy_above_hull_meV_per_atom": 0, "magnetic_order": "none"}, "notes_on_the_results": {"notes": ["The plasma frequency is 2.94 eV along b, 0.63 along a and 0.16 normal to the ab plane, with a root mean square of 1.74. On their own k-mesh, these sums have 0.036 states per eV and atom at the Fermi level.", "The resistivity times λ is 44.0 × 10⁻¹⁶ Ω m² along b, 918 along a and 13000 normal to the ab plane, with a harmonic mean of 126. A product of over 999 isn't given as a value, since it is only rough, and the k-mesh's noise can make it far too low.", "A plasma frequency under 0.2 eV may be mostly the k-mesh's noise.", "Its free electrons move almost only along one direction. Such a metal often opens a gap by a Peierls distortion, which needs a larger cell or less symmetry than the relaxation allows.", "The remaining notes are on the crystal's structure and ground state.", "The crystal's relaxation began in space group C2 with 13 atoms in the primitive cell, and ended within 0.03 Å of the higher symmetry of space group C2/m."]}, "run_times": {"this_property": ["r²SCAN single point with band energies, 5 runs (13 atoms, 216 k-points): from 13 s (bands at 95 k-points) to 33 s (bands at 320 k-points) on 16 vCPUs (AMD EPYC), summing to 1.9 min.", "BoltzTraP2, band interpolation and Boltzmann transport, 3 runs (13 atoms, 2 bands): from 2 s (95 irreducible k-points) to 3 s (644 irreducible k-points) on 4 vCPUs (AMD EPYC), summing to 7 s.", "Together these used 31 vCPU-minutes."]}}